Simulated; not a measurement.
{"property": "local vibrational modes of a defect", "host": "zinc-blende InP", "formula": "InP", "defect": "Si on a site of In paired with a vacancy of P", "symbol": "Si_In–v_P", "charge": "+1", "space_group_of_the_host": "F-43m", "series": ["Local modes of Si on a site of In paired with another defect, in zinc-blende InP", "Local modes of Si_In–v_P in zinc-blende InP, by charge", "Local modes of Si_In–v_P(+1) across hosts"], "method": "Every value is calculated by DFT, and not measured, in the plane-wave PAW program VASP 6.6.1, and is in the meta-GGA r²SCAN unless it's under another method's name. The cell has 64 sites, on the lattice of r²SCAN in our DFT code, with a shifted 2×2×2 k-mesh, a cutoff of 500 eV and the PAW files In_d, P_GW and Si. Its charge has a uniform background, and its forces no correction for that. Each run began with a rough one in PBEsol, from neutral atoms, whose mismatch in charge can set off a BRMIX warning there. The form and spin that it starts from were the lowest at this charge in HSE06, in a search of many sites, shapes and spins in our DFT code, on an earlier build, in which this charge is stable for some Fermi levels. That leaves out states whose carrier spreads into the host's bands. Such a search misses a lower form in about 4% of cases. r²SCAN relaxed that start, and moved the light atom (Si#1) by ±0.02 Å along three axes. The other force constants began as the perfect supercell's in r²SCAN, with guessed springs for new bonds. Those that a local mode needs were then calculated, by further moves along it, until at least 95% of it lay along calculated moves. That analysis is by our own code. To compare methods, r²SCAN, the screened hybrid HSE06 and the GGAs PBEsol and RPBE were each set to relax the defect in a cell of 64 sites with one k-point, and to move it there along the highest of those modes, up to three (only the highest of a degenerate set), allowing for a small change in their shape. All keep that one lattice. Each method's own would change its values. There is no dispersion term, spin–orbit coupling, temperature or zero-point expansion of the lattice.", "lab_check": "For modes of heavier atoms, r²SCAN passed a check against 45 measured lines in semiconductors, with none in an oxide. It found no mode for one. Its harmonic values of the rest were 2.0% off on average and 9% at worst, and its changes between defects in one host were 8% off, with the right sign in 269 of the 270 that were over 3%. HSE06 was about 2% off, and PBEsol and RPBE 3 to 4% too low. Over both H and heavier atoms, 45 isotope shifts were 4.6% off. Most of the measured lines were read in abstracts, reviews and tables, and no mode in a gap of the host's bands was among them.", "known_error": "No larger cell was tried in this host. In silicon, a cell of this size with this k-mesh mostly gave wavenumbers up to 3% lower than one of 216 sites, and another structure for H beside Pt or Ag. Harder PAW files at 950 eV changed 115 defects' modes by 0.5% on average and 7% at most. Moving every atom changed three defects' by at most 0.2%. A mode near a band's edge can count as local in one cell and not in another, and one can be missed if it's weakly localised, above all in a gap, or if it lies mostly on a displaced neighbour. Under 1,000 cm⁻¹ HSE06's values, which come from its forces, are now and then rough. ", "definitions": "A local mode here lies outside the perfect crystal's phonon bands (over 1% above their top, or in a gap and 2.5% clear of them), and has at least 30% of its kinetic energy on the light atoms and their neighbours. The defect's other atoms may have modes of their own, which are given apart, and only where they were calculated and lie over 2% above the bands. The point group is that of the atoms within about 3 Å of the defect, to 0.05 Å. Modes that it makes degenerate are given as one, at their mean, since the cell's shape and its k-points can split them, and can lower the point group too. Wavenumbers are harmonic unless they're called anharmonic, and are for each element's commonest isotope. Whether a mode shows in infrared absorption or Raman scattering isn't calculated. A light atom's force constants and own wavenumbers are with every other atom held, along its three principal axes, and aren't lines of a spectrum. Its quartiles are those of the wavenumbers among which its kinetic energy along that axis is shared once all atoms move. Inside the host's bands these are rough, since they rest mostly on the perfect crystal's force constants, and are no sharp lines. A small v is a vacancy.", "notes": ["In the search this charge was stable over less than 0.15 eV of Fermi levels in HSE06, so it may not occur in equilibrium.", "HSE06 has no value for a mode that may mix strongly with others in that method, or that it found unstable."], "structure_in_r²SCAN": {"shape": "One Si lies on a 4-fold site of In, with 3 P at 2.29 Å. A 4-fold site of P is empty, 2.77 Å from the Si. Of the host's other atoms, these have drawn together: In–In from 4.18 to 3.22 Å.", "point_group": "Cs", "atoms_Å": {"Si#1": "0.000 0.000 0.000", "P#2": "1.273 1.412 1.272", "P#3": "1.273 -1.273 -1.412", "P#4": "-1.420 -1.269 1.269", "In#5": "2.834 0.063 2.865", "In#6": "-3.034 0.152 2.782", "In#7": "2.834 -2.865 -0.063", "In#8": "-0.081 -2.849 2.849", "In#9": "-0.185 3.022 2.746"}, "largest_force_left_eV/Å": 0.009}, "electrons_in_r²SCAN": {"net_spin_μB": 1, "moments_in_the_atoms'_spheres_μB": {"Si#1": 0.21}, "least_gap_within_one_spin_at_the_k_point_eV": 0.88, "energies_of_other_net_spins_above_it_unrelaxed_with_64_sites_and_one_k_point_eV": {"3 μB": 1.72}}, "top_of_the_host's_phonon_bands_in_r²SCAN": "341 cm⁻¹, from the force constants of a perfect cell of 216 sites. Those lack the long-range field of the longest longitudinal optical waves, which may lie higher, or in a gap. Without that field a gap among the optical bands can also close, and a mode in it then isn't listed.", "local_modes": [{"r²SCAN_wavenumber_cm⁻¹": 425, "degeneracy": 1, "lies": "24% above the host's phonon bands", "shares_of_its_kinetic_energy": {"Si#1": 0.56, "P#2": 0.22, "P#3": 0.19}, "moves_for_a_longest_of_1": {"Si#1": "-0.04 -0.73 -0.68", "P#2": "0.31 0.34 0.38", "P#3": "-0.28 0.36 0.31", "P#4": "0.02 0.10 0.06"}, "changes_of_bonds_with_those_moves": {"Si#1–P#2": 1.45, "Si#1–P#3": -1.35}, "direction_of_Si#1's_move": "3° from a ⟨110⟩ direction", "isotopes_in_r²SCAN": [{"change": "³⁰Si in place of ²⁸Si at Si#1", "wavenumber_cm⁻¹": 417, "shift_cm⁻¹": -8.0}], "by_method_with_64_sites_and_one_k_point_cm⁻¹": {"r²SCAN": 429, "HSE06": 434, "PBEsol": 414, "RPBE": 430}, "methods'_range_as_%_of_their_mean": 4.7}, {"r²SCAN_wavenumber_cm⁻¹": 422, "degeneracy": 1, "lies": "24% above the host's phonon bands", "shares_of_its_kinetic_energy": {"Si#1": 0.57, "P#4": 0.26, "P#3": 0.09, "P#2": 0.06}, "moves_for_a_longest_of_1": {"Si#1": "0.81 0.37 -0.45", "P#2": "-0.25 -0.17 -0.09", "P#3": "-0.28 0.13 0.20", "P#4": "-0.38 -0.37 0.37"}, "changes_of_bonds_with_those_moves": {"Si#1–P#2": -0.72, "Si#1–P#3": -0.87, "Si#1–P#4": 1.6}, "direction_of_Si#1's_move": "20° from a ⟨111⟩ direction", "isotopes_in_r²SCAN": [{"change": "³⁰Si in place of ²⁸Si at Si#1", "wavenumber_cm⁻¹": 414, "shift_cm⁻¹": -8.1}], "by_method_with_64_sites_and_one_k_point_cm⁻¹": {"r²SCAN": 433, "HSE06": 440, "PBEsol": 421, "RPBE": 431}, "methods'_range_as_%_of_their_mean": 4.3}, {"r²SCAN_wavenumber_cm⁻¹": 193, "degeneracy": 1, "lies": "in the gap between the host's phonon bands, from 179 to 295 cm⁻¹", "shares_of_its_kinetic_energy": {"Si#1": 0.25, "P#3": 0.16, "P#2": 0.16, "In#9": 0.07, "In#7": 0.05, "In#5": 0.05}, "moves_for_a_longest_of_1": {"Si#1": "-0.02 0.71 0.71", "P#2": "0.34 0.43 0.52", "P#3": "-0.34 0.53 0.44", "P#4": "-0.01 0.18 0.19", "In#5": "-0.12 0.09 -0.16", "In#6": "0.05 0.00 -0.09", "In#7": "0.13 -0.17 0.08", "In#9": "0.06 -0.17 -0.18"}, "direction_of_Si#1's_move": "1° from a ⟨110⟩ direction", "isotopes_in_r²SCAN": [{"change": "³⁰Si in place of ²⁸Si at Si#1", "wavenumber_cm⁻¹": 191, "shift_cm⁻¹": -1.7}], "by_method_with_64_sites_and_one_k_point_cm⁻¹": {"r²SCAN": 189, "PBEsol": 183, "RPBE": 192}, "methods'_range_as_%_of_their_mean": 4.6}, {"r²SCAN_wavenumber_cm⁻¹": 191, "degeneracy": 1, "lies": "in the gap between the host's phonon bands, from 179 to 295 cm⁻¹", "shares_of_its_kinetic_energy": {"Si#1": 0.23, "P#4": 0.21, "In#8": 0.07, "P#2": 0.06, "In#6": 0.06, "P#3": 0.06, "In#5": 0.02}, "moves_for_a_longest_of_1": {"Si#1": "0.84 0.40 -0.37", "P#2": "0.39 0.27 0.14", "P#3": "0.37 -0.10 -0.26", "P#4": "0.52 0.51 -0.52", "In#5": "-0.13 0.05 -0.06", "In#6": "-0.18 0.07 0.16", "In#7": "-0.12 0.06 -0.05", "In#8": "0.12 -0.16 0.17", "In#9": "0.05 -0.05 -0.02"}, "direction_of_Si#1's_move": "22° from a ⟨111⟩ direction", "isotopes_in_r²SCAN": [{"change": "³⁰Si in place of ²⁸Si at Si#1", "wavenumber_cm⁻¹": 190, "shift_cm⁻¹": -1.5}]}, {"r²SCAN_wavenumber_cm⁻¹": 186, "degeneracy": 1, "lies": "in the gap between the host's phonon bands, from 179 to 295 cm⁻¹", "shares_of_its_kinetic_energy": {"Si#1": 0.47, "In#5": 0.06, "In#7": 0.06, "In#8": 0.06, "P#4": 0.03, "P#2": 0.03, "P#3": 0.02}, "moves_for_a_longest_of_1": {"Si#1": "-0.56 0.58 -0.59", "P#2": "-0.15 0.02 -0.17", "P#3": "-0.14 0.16 -0.03", "P#4": "0.00 0.17 -0.17", "In#5": "0.12 -0.01 0.13", "In#6": "0.01 0.05 0.06", "In#7": "0.12 -0.13 0.01", "In#8": "0.02 -0.12 0.12", "In#9": "-0.05 -0.02 0.06"}, "changes_of_bonds_with_those_moves": {"Si#1–P#2": 0.12, "Si#1–P#3": 0.12, "Si#1–P#4": 0.11}, "direction_of_Si#1's_move": "1° from a ⟨111⟩ direction", "isotopes_in_r²SCAN": [{"change": "³⁰Si in place of ²⁸Si at Si#1", "no_value": "It then mixes with other modes, or no longer counts as local."}]}], "light_atoms_in_r²SCAN": [{"atom": "Si#1", "neighbours_Å": {"P#2": 2.287, "P#3": 2.288, "P#4": 2.289}, "principal_axes": [{"axis": "-0.07 -0.74 -0.67", "force_constant_eV/Å²": 11.8, "own_wavenumber_cm⁻¹": 339, "quartiles_cm⁻¹": [190, 420, 420]}, {"axis": "0.81 0.35 -0.47", "force_constant_eV/Å²": 11.8, "own_wavenumber_cm⁻¹": 338, "quartiles_cm⁻¹": [190, 420, 420]}, {"axis": "0.58 -0.57 0.57", "force_constant_eV/Å²": 4.52, "own_wavenumber_cm⁻¹": 210, "quartiles_cm⁻¹": [170, 190, 190]}]}], "bonds_by_method_with_64_sites_and_one_k_point_Å": {"mean from Si#1 to P#2, P#3 and P#4": {"r²SCAN": 2.282, "HSE06": 2.285, "PBEsol": 2.293, "RPBE": 2.282}}, "host_crystal": {"primitive_cell_Å": ["2.9534 -2.9534 0.0000", "-2.9534 0.0000 -2.9533", "2.9534 2.9534 0.0000"], "supercell_matrices": {"64 sites": [[-2, -4, -2], [-2, 0, 2], [-2, 0, -2]]}}, "run_times": ["r²SCAN relaxation, force constants and local modes, in VASP, in the small cell, on a 2×2×2 k-mesh (63 atoms): 13,156 s on 32 vCPUs (AMD EPYC).", "r²SCAN relaxation and displacements, in VASP, in the small cell (63 atoms): 1,966 s on 16 vCPUs (AMD EPYC).", "HSE06 relaxation and displacements, in VASP, in the small cell (63 atoms): 7,567 s on 32 vCPUs (AMD EPYC).", "PBEsol relaxation and displacements, in VASP, in the small cell (63 atoms): 1,297 s on 16 vCPUs (Intel Xeon).", "RPBE relaxation and displacements, in VASP, in the small cell (63 atoms): 1,614 s on 16 vCPUs (Intel Xeon).", "r²SCAN single point at another spin, in VASP, in the small cell (63 atoms): 154 s on 16 vCPUs (AMD EPYC)."]}